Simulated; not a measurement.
{"property": "nucleation of a metal on a surface: a small cluster, flat against heaped", "metal": "Rh", "atoms": 6, "substrate": "α-cristobalite SiO₂(101) with 4.9 Cl per nm²", "series": ["Rh clusters on α-cristobalite SiO₂(101) with 4.9 Cl per nm², by the number of atoms", "Clusters of 6 atoms on α-cristobalite SiO₂(101) with 4.9 Cl per nm², by the metal", "Clusters of 6 Rh atoms, by the substrate"], "slab": "The slab was cut from the bulk crystal, with two sheets of tetrahedra. Its lowest layers are held at the bulk's places, and their cut bonds are capped with H. Its top was annealed with the learned potential PET-MAD-S 1.6, and r²SCAN+rVV10 then chose among several forms. Its cell has 104 atoms.", "method": "Plane-wave PAW DFT, with a dipole correction, a 2×2 k-mesh and 0.03 eV of Gaussian smearing, from which the energies are extrapolated to none. r²SCAN+rVV10 (cutoff 570 eV) chose the structures. PBEsol (510 eV) and rev-vdW-DF2 (510 eV) relaxed those again wherever they give a value, with no wider search. All are on r²SCAN+rVV10's lattice. HSE06+D3(BJ) (510 eV) gives single points on r²SCAN+rVV10's structures. In the DFT code each final energy had a search for lower electronic states with collinear spins, which doesn't try every magnetic order. There is no spin–orbit, zero-point or thermal term, and no vibrations were calculated. The free atom is in each method's lowest state, which needn't be the real atom's.", "search": "The learned potentials PET-MAD-S v1.6.0 and PET-OMat-S v1.0.0 (with D3) and a third one relaxed 546 random, grown and altered starts, and any that split or came within 4.3 Å of its periodic image was dropped. r²SCAN+rVV10 at 450 eV on a 1×1 k-mesh shifted off Γ began to relax 18 of their low structures, and went on with 7, of which 2 had the full settings. A potential also chose some of the relaxations' steps, but every structure here ends on DFT's own forces (at most 0.06 eV/Å, or 0.08 in the other relaxed methods).", "definitions": "A cluster is heaped if an atom sits on top of others, or stands over 1.2 Å above one and clearly further from the slab, so an upright one counts. Any other is called flat, and can be tilted, puckered or even three-dimensional. Either may be a saddle. One under which a bond of the slab has parted counts apart, as reacted. Reactions, alloying and defects weren't searched for. But for their difference, the energies are of the lower of flat and heaped, and a positive binding is a gain.", "known_errors": "This method missed our own marks against measurements. In r²SCAN+rVV10, dimers' binding on metals had a median error of 47% (0.09 eV; always guessing the measured median gives 34%), too strong in 6 of 14, with the right sign in 10 of 11 changes over 0.1 eV. Lone atoms' binding, nearly all on metals, had a median error of 26% (0.53 eV; always guessing the measured median gives 15%), too strong in 21 of 26, with the right sign in 48 of 62 changes over 0.1 eV. Whether the flat cluster of six is the lower gave the observed wetting in 50 of 59 pairs, and wrongly said 'wets' in 9 and 'does not wet' in 0, while guessing that metals alone are wetted gets 50. No nitride, silica or passivated face was among these. A search of twice the effort from another seed, on 25 random pairs of this sort, ended over 0.1 eV lower for 8 of 129 structures and as much higher for 1 (by at most 1.2 eV, or 11% of that one's binding against free atoms). It found 6 forms that the first hadn't, and missed 3. With a denser mesh (and a metal one layer thicker) or a wider sheet, the binding per atom of 12 clusters of four against free atoms moved by at most 0.09 eV (2%). Heaped less flat moved by at most 0.11 eV (10% of its mean size), but for one case whose new search missed the lowest heap, by 2.0 eV.", "doubts": ["Some of these results are doubtful; see the notes after them."], "energies_eV": {"binding per atom, against lone adatoms": {"r²SCAN+rVV10": 1.71, "PBEsol": 1.75, "rev-vdW-DF2": 1.88, "HSE06+D3(BJ)": 1.32}, "binding of the last atom, against a lone adatom": {"r²SCAN+rVV10": 2.27, "PBEsol": 2.49, "rev-vdW-DF2": 2.45}, "energy per atom over the bulk metal": {"r²SCAN+rVV10": 2.64, "PBEsol": 2.66, "rev-vdW-DF2": 2.57}, "binding per atom, against free atoms": {"r²SCAN+rVV10": 3.15, "PBEsol": 4.01, "rev-vdW-DF2": 3.54, "HSE06+D3(BJ)": 2.55}, "binding against two clusters, of 4 and 2 atoms": {"r²SCAN+rVV10": 3.76, "PBEsol": 4.24, "rev-vdW-DF2": 3.95, "HSE06+D3(BJ)": 3.14}, "binding against two clusters, of 3 and 3 atoms": {"r²SCAN+rVV10": 5.1, "PBEsol": 6.2, "rev-vdW-DF2": 5.32}}, "agreement_on_the_sign": {"binding per atom, against lone adatoms": "all 4 methods agree"}, "forms_not_found": {"flat": "Of the flat structures that r²SCAN+rVV10 followed, 1 became heaped and 2 reacted with the surface."}, "reacted_over_the_lowest_intact_in_r²SCAN+rVV10_eV": -3.42, "structures_in_r²SCAN+rVV10": {"surface_cell_ang": [[12.86, 0.0], [-2.05, 12.69]], "heaped": {"shape": "three-dimensional", "raised_atoms": 3, "distances_between_neighbours_ang": [2.41, 2.41, 2.42, 2.43, 2.45, 2.45, 2.45, 2.46, 2.47, 2.6, 3.11, 3.29], "each_atom's_nearest_in_the_slab_ang": ["O 2.20, Si 2.31", "Si 4.43", "Cl 2.42", "Cl 2.46", "Cl 2.32", "O 2.34, O 2.50, O 2.53"], "heights_over_the_clean_slab's_highest_atom_but_H_ang": [0.08, 2.26, 0.94, 1.1, 0.83, -0.86], "largest_move_of_a_slab_atom_but_H_ang": 1.43, "bader_charge_e": 0.34, "atoms'_Hirshfeld_moments_muB": [0.0, -0.1, 0.0, 0.0, 0.0, 0.0], "moment_of_the_cell_muB": 0.0, "highest_filled_and_lowest_empty_level_on_the_mesh_from_the_vacuum_eV": [-4.22, -3.58], "binding_within_the_cluster_lifted_off_and_frozen_eV": 16.32, "binding_of_that_frozen_cluster_to_the_slab_eV": 2.57, "distance_to_its_periodic_image_ang": 9.9, "atoms_from_its_middle_ang": ["Rh -0.94 1.13 -0.64", "Rh -0.29 0.32 1.53", "Rh 1.50 1.36 0.22", "Rh 0.59 -1.60 0.37", "Rh -1.77 -1.06 0.11", "Rh 0.92 -0.15 -1.59"], "nearest_slab_atoms_ang": ["O -1.32 1.91 -2.66", "Si -2.41 0.57 -2.35", "Cl -3.68 -1.09 -1.20", "O 0.13 -1.77 -3.09", "Cl 3.04 2.64 -1.14", "Cl 1.20 -3.66 -0.83", "O 1.27 1.55 -3.39", "O 2.71 -1.68 -2.53", "Si 1.40 -2.64 -2.60", "Si 2.82 1.91 -3.05", "Si -0.16 2.33 -3.66", "O 3.73 0.61 -3.29"]}, "reacted": {"shape": "three-dimensional", "distances_between_neighbours_ang": [2.45, 2.45, 2.45, 2.52, 2.53, 2.54, 2.58, 2.62, 2.68, 2.99], "each_atom's_nearest_in_the_slab_ang": ["Si 2.29, Cl 2.35", "O 2.38, Si 2.41, Si 2.57, O 2.59, Cl 2.62", "Cl 2.33, Si 2.39", "Si 2.29, Cl 2.38, Cl 2.40", "Cl 2.32, Cl 2.33", "O 2.20, O 2.27"], "heights_over_the_clean_slab's_highest_atom_but_H_ang": [-0.13, -0.98, 0.42, 0.1, 1.59, -0.82], "slab_bonds_parted": {"Cl–Si": 3}, "largest_move_of_a_slab_atom_but_H_ang": 2.77, "bader_charge_e": 0.36, "atoms'_Hirshfeld_moments_muB": [0.3, 0.7, 0.0, 0.3, 0.6, 0.0], "moment_of_the_cell_muB": 2.0, "highest_filled_and_lowest_empty_level_on_the_mesh_from_the_vacuum_eV": [-5.45, -4.99], "distance_to_its_periodic_image_ang": 8.8, "atoms_from_its_middle_ang": ["Rh -1.31 -1.47 -0.16", "Rh 0.70 -2.57 -1.01", "Rh 1.01 -0.48 0.39", "Rh -1.55 1.04 0.07", "Rh 0.44 1.86 1.56", "Rh 0.72 1.61 -0.86"], "nearest_slab_atoms_ang": ["O 1.01 0.36 -2.64", "O -0.24 3.40 -1.89", "Si -1.50 -2.24 -2.31", "Si -1.53 2.30 -1.85", "Cl 2.47 0.75 1.72", "Cl -1.55 3.06 1.32", "Cl -3.07 -0.52 1.08", "O -0.71 -3.70 -2.56", "Si 2.00 -0.69 -1.78", "O 2.36 -1.92 -2.89", "Cl 2.02 -4.78 -0.52", "O -1.41 1.34 -3.18", "O 2.20 3.56 -2.86", "O 3.42 0.17 -1.82", "Si -0.34 0.21 -3.54", "O -3.05 -2.64 -2.70", "Si 0.72 4.21 -2.90", "O -1.00 -1.26 -3.53"]}}, "states_in_HSE06+D3(BJ)": {"heaped": {"moment_of_the_cell_muB": 0.0, "highest_filled_and_lowest_empty_level_on_the_mesh_from_the_vacuum_eV": [-4.71, -3.09]}, "clean slab": {"band_edges_from_the_vacuum_on_a_2x2_mesh_through_Gamma_eV": [-9.26, -1.52]}}, "lone_adatom": {"binding_against_the_free_atom_eV": {"r²SCAN+rVV10": 1.44, "PBEsol": 2.26, "rev-vdW-DF2": 1.66, "HSE06+D3(BJ)": 1.23}, "in_r²SCAN+rVV10": {"each_atom's_nearest_in_the_slab_ang": ["Cl 2.34, Cl 2.41, Cl 2.51"], "heights_over_the_clean_slab's_highest_atom_but_H_ang": [-0.36], "largest_move_of_a_slab_atom_but_H_ang": 0.4, "bader_charge_e": 0.07, "atoms'_Hirshfeld_moments_muB": [0.9], "moment_of_the_cell_muB": 1.0, "highest_filled_and_lowest_empty_level_on_the_mesh_from_the_vacuum_eV": [-4.05, -2.74]}}, "free_atom's_unpaired_electrons": {"r²SCAN+rVV10": 3.0, "PBEsol": 3.0, "rev-vdW-DF2": 3.0, "HSE06+D3(BJ)": 3.0}, "bulk_metal_cohesive_energy_eV": {"r²SCAN+rVV10": 5.79, "PBEsol": 6.67, "rev-vdW-DF2": 6.11}, "clean_slab_in_r²SCAN+rVV10": {"band_edges_from_the_vacuum_on_a_2x2_mesh_through_Gamma_eV": [-8.56, -1.8]}, "other_runs": "Those of the lone adatom, the clean slab and the other references are in this pair's record of two atoms, and each smaller cluster's in its own.", "notes_on_the_results": {"doubts": ["Under the heaped cluster of 5, a slab atom over 4.5 Å away moved by 0.4 Å, so its energy may include a change of the surface itself.", "Under the heaped cluster, a slab atom over 4.5 Å away moved by 0.5 Å, so its energy may include a change of the surface itself.", "An atom of the heaped cluster lies 0.9 Å below the slab's highest atom but H, and so in the surface or a hollow of it.", "With 1, 2, 3, 4, 5 and 6 Rh a reacted structure lies lower in r²SCAN+rVV10, so the intact ones that the energies use are only metastable."]}, "run_times": ["relaxations with a learned potential, and not DFT, 4 runs (110 atoms): 1 to 33 s each on one shared H100.", "search for a cluster's structures on the learned potential PET-MAD-S v1.6.0 (110 atoms): 1,292 s on 8 vCPUs (AMD EPYC).", "search for a cluster's structures on the learned potential PET-OMat-S v1.0.0 (110 atoms): 1,293 s on 8 vCPUs (AMD EPYC).", "r²SCAN+rVV10 points of a first look at a cluster (first steps chosen on PET-MAD-S v1.6.0, corrected to them), in the DFT code, 8 runs (110 atoms): 235 to 495 s each on 8 vCPUs (AMD EPYC, AMD EPYC 9755, Intel Xeon).", "r²SCAN+rVV10 points of a first look at a cluster (first steps chosen on PET-OMat-S v1.0.0, corrected to them), in the DFT code, 5 runs (110 atoms): 214 to 674 s each on 8 vCPUs (AMD EPYC, AMD EPYC 9755, Intel Xeon).", "r²SCAN+rVV10 points of a first look at a cluster, in the DFT code, 5 runs (110 atoms): 418 to 533 s each on 8 vCPUs (AMD EPYC 9755, Intel Xeon).", "r²SCAN+rVV10 points that relax a cluster (first steps chosen on PET-MAD-S v1.6.0, corrected to them), in the DFT code, 2 runs (110 atoms): 2,277 to 2,825 s each on 8 vCPUs (AMD EPYC, Intel Xeon).", "r²SCAN+rVV10 points that relax a cluster, in the DFT code, 5 runs (110 atoms): 205 to 2,901 s each on 8 vCPUs (Intel Xeon).", "r²SCAN+rVV10 points that relax a cluster, with the search for lower states, in the DFT code, 2 runs (110 atoms): 308 to 3,550 s each on 16 vCPUs (AMD EPYC, Intel Xeon 6975P-C).", "PBEsol points that relax a cluster, with the search for lower states, in the DFT code (110 atoms): 475 s on 16 vCPUs (Intel Xeon).", "rev-vdW-DF2 points that relax a cluster, with the search for lower states, in the DFT code (110 atoms): 849 s on 16 vCPUs (Intel Xeon).", "HSE06+D3(BJ) single point of a cluster on its slab, with the search for lower states, in the DFT code (110 atoms): 14,939 s on 32 vCPUs (Intel Xeon).", "r²SCAN+rVV10 single points of a cluster lifted off its slab, with the search for lower states, in the DFT code (6 atoms): 798 s on 8 vCPUs (Intel Xeon)."]}